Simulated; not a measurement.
{"title": "Diffusion of Mg through TaSi₂, as an interstitial", "series": ["Guests in TaSi₂, between the sites", "Mg in silicides, between the sites"], "method": "Plane-wave PAW DFT in our DFT code, in a neutral periodic cell of the ideal crystal, of fixed size, at 0 K, with no zero-point energy or spin–orbit coupling. The learned potential PET-OMat-S 1.0 proposed starting structures, and gives none of the values. r²SCAN relaxed them with quicker settings: a 2×2×2 k-mesh, a smearing of 0.2 eV, coarser grids, larger cores for a host's late metals, and plane waves that fade out around 390 eV. r²SCAN's energies are single points at those structures, on a 5×5×5 mesh (interpolated from a coarser one) with that cutoff at 390 eV and a search for lower electronic and magnetic states, and are extrapolated from a smearing of 0.1 eV to none. PBEsol, RPBE and optB86b-vdW gave single points on the coarse mesh, with spin only where r²SCAN has moments and with those structures stretched to each one's own lattice, and take r²SCAN's correction for the mesh. Tantalum has 13 valence electrons.", "search": "The potential found 12 forms and tried 78 paths between them. r²SCAN then made 12 relaxations, screened the saddles that could matter by single points, and made 7 climbing-image elastic bands, from bent starts. No saddle's vibrations were calculated. The search lets the guest push out a host atom that stays near, but adds no other defect to the ideal crystal. This is diffusion through the perfect lattice, while in a real film grain boundaries are often much faster.", "definitions": "The migration barrier is the highest saddle of the lowest path found on which the guest can travel without end, over the defect's lowest form. The highest saddle over the guest's own element is the solution energy plus the barrier. The guest comes from hexagonal close-packed Mg. A relaxation volume is by how much the defect would swell the crystal at a fixed shape (which the bulk modulus also assumes), and directions are on the conventional cell's three axes.", "known_errors": "Interstitials' barriers in compounds haven't been checked against measurements. In tests, a final mesh 1.6 times as dense moved 9 barriers by 0.01 eV on average (0.4% of their size, and 0.03 eV at most), and 21 vacancies' formation energies by 0.03 eV on average (1.4% of their size, and 0.13 eV at most). Cells of twice the size moved 14 barriers by 0.09 eV on average (3.0% of their size, and 0.39 eV at most), and 12 vacancies' formation energies by 0.07 eV on average (2.3% of their size, and 0.29 eV at most). VASP in our DFT code's place moved 7 barriers by 0.01 eV on average (0.3% of their size, and 0.02 eV at most), and 4 vacancies' formation energies by 0.01 eV on average (0.3% of their size, and 0.02 eV at most). The search can miss a lower path or form. Of 53 routes that a test searched again, twice as hard and with other potentials, 4 ended with a saddle or a resting form over 0.1 eV lower, and 2 with one that much higher, by up to 23% of the barrier. ", "host": {"name": "TaSi₂", "structure": "CrSi₂ type", "space_group": "P6_222 (180)", "r²SCAN lattice constants, Å": [4.777, 4.777, 6.556], "r²SCAN bulk modulus, GPa": 196, "supercell": "162 sites, at least 13.11 Å from their images", "formation energy, eV per atom": {"r²SCAN": -0.46, "PBEsol": -0.58, "RPBE": -0.44, "optB86b-vdW": -0.45}, "r²SCAN mean Bader charges, e": {"Ta": 0.94, "Si": -0.47}, "r²SCAN chemical potentials, in eV from the pure elements'": {"Ta-rich": {"Ta": 0.0, "Si": -0.69}, "Si-rich": {"Ta": -1.38, "Si": 0.0}}}, "values": {"migration barrier, eV": {"r²SCAN": 1.11, "PBEsol": 1.0, "RPBE": 0.99, "optB86b-vdW": 1.03}, "solution energy, eV": {"r²SCAN": 5.23, "PBEsol": 5.34, "RPBE": 5.11, "optB86b-vdW": 5.03}, "highest saddle over the guest's own element, eV": {"r²SCAN": 6.33, "PBEsol": 6.34, "RPBE": 6.1, "optB86b-vdW": 6.06}, "directions": "That barrier is for travel along [0 0 1] or any equivalent.", "migration barrier in all three dimensions, eV": {"r²SCAN": 1.24, "PBEsol": 1.09, "RPBE": 1.11, "optB86b-vdW": 1.09}, "agreement": "r²SCAN, PBEsol, RPBE and optB86b-vdW put the migration barrier from 0.99 to 1.11 eV, a spread of 11% of r²SCAN's value."}, "rates": {"about": "Each is log₁₀ of a rate in s⁻¹, as ν exp(−E/kT) with that functional's energy. ν is 3.7 THz, the frequency in a sine-shaped well of the limiting hop's r²SCAN height, length and mass. That leaves out the entropy and the number of equivalent hops, which can add two or more decades, and an error of 0.1 eV is 0.75 decades at 400 °C.", "one interstitial's passages over the highest saddle": {"100 °C": {"r²SCAN": -2.4, "PBEsol": -1.0, "RPBE": -0.8, "optB86b-vdW": -1.4}, "400 °C": {"r²SCAN": 4.3, "PBEsol": 5.1, "RPBE": 5.1, "optB86b-vdW": 4.8}, "800 °C": {"r²SCAN": 7.4, "PBEsol": 7.9, "RPBE": 7.9, "optB86b-vdW": 7.7}}}, "the lowest form, in r²SCAN": {"form": "The guest is on a site of Si, 0.48 Å from its centre. An atom of Si (2.3 Å from the guest) lies off the sites, 2.2 Å from an atom of Si.", "guest's nearest atoms' distances, Å": {"Si": [2.31, 2.54, 2.6, 2.69, 2.85], "Ta": [2.55, 2.61, 2.79, 2.93]}, "guest's moment, μB": 0.0, "relaxation volume, Å³": 22.9, "atoms around the guest (x y z from it, Å)": "Si 1.60 -0.93 -1.38; Si 0.42 -1.50 2.01; Ta 0.37 1.37 2.12; Si -2.15 -1.43 -0.26; Ta -2.21 1.38 -0.23; Si 0.26 2.68 -0.19; Ta -0.87 -0.86 -2.50; Si -2.07 -0.10 1.95; Ta 0.33 -2.90 -0.22; Ta 2.78 1.27 -0.21; Si -0.85 1.99 -2.39; Si 1.74 0.88 -2.63; Si 2.61 -0.08 2.02; Si 3.17 -1.38 0.09"}, "the highest saddle, in r²SCAN": {"on a hop in which": "the guest moves 1.74 Å, an atom of Si moves 1.58 Å and an atom of Si moves 1.58 Å", "guest's nearest atoms' distances, Å": {"Si": [2.31, 2.31, 2.5, 2.5], "Ta": [2.58, 2.58]}, "guest's Bader charge, e": 1.53, "guest's Bader volume, Å³": 4.7, "guest's moment, μB": 0.0, "relaxation volume, Å³": 21.6, "atoms around the guest (x y z from it, Å)": "Si 1.62 -0.35 1.61; Si -1.12 1.23 -1.61; Si -0.44 -2.17 -1.16; Si -1.65 -1.46 1.16; Ta 2.22 -0.69 -1.12; Ta -1.71 1.58 1.12; Si 1.94 2.05 -1.07; Si 0.80 2.70 1.07; Ta 0.85 -2.75 1.09; Ta -2.80 -0.64 -1.09; Ta -0.37 -0.62 -3.27; Ta -0.35 -0.63 3.27"}, "path": {"about": "Energies here are r²SCAN's with the quicker settings, over form A, which is the lowest with the final ones. These hops can be repeated without end, and each round advances the guest by 2.19 Å along [0 0 1] on average.", "forms": {"A": {"energy, eV": 0.0, "form": "The guest is on a site of Si, 0.48 Å from its centre. An atom of Si (2.3 Å from the guest) lies off the sites, 2.2 Å from an atom of Si."}, "B": {"energy, eV": 0.45, "form": "The guest is on a site of Si, 0.11 Å from its centre. An atom of Si (3.8 Å from the guest) lies off the sites, 2.19 Å from an atom of Si."}, "C": {"energy, eV": 0.18, "form": "The guest is on a site of Si, 0.11 Å from its centre. An atom of Si (3.6 Å from the guest) lies off the sites, 2.21 Å from an atom of Si."}, "D": {"energy, eV": 0.49, "form": "The guest is on a site of Si, 0.44 Å from its centre. An atom of Si (2.3 Å from the guest) lies off the sites, 2.19 Å from an atom of Si."}}, "hops": [{"from": "A", "to": "B", "in which": "an atom of Si moves 1.37 Å and an atom of Si moves 1.27 Å", "top, eV": 0.54}, {"from": "B", "to": "C", "in which": "an atom of Si moves 1.36 Å and an atom of Si moves 1.24 Å", "top, eV": 0.64}, {"from": "C", "to": "D", "in which": "an atom of Si moves 1.38 Å and an atom of Si moves 1.31 Å", "top, eV": 0.73}, {"from": "D", "to": "D", "in which": "the guest moves 1.74 Å, an atom of Si moves 1.58 Å and an atom of Si moves 1.58 Å", "top, eV": 1.11}, {"from": "D", "to": "C", "in which": "an atom of Si moves 1.38 Å and an atom of Si moves 1.31 Å", "top, eV": 0.73}, {"from": "C", "to": "B", "in which": "an atom of Si moves 1.36 Å and an atom of Si moves 1.24 Å", "top, eV": 0.64}, {"from": "B", "to": "B", "in which": "an atom of Si moves 1.54 Å and an atom of Si moves 1.54 Å", "top, eV": 0.53}, {"from": "B", "to": "A", "in which": "an atom of Si moves 1.37 Å and an atom of Si moves 1.27 Å", "top, eV": 0.54}]}, "run_times": ["r²SCAN relaxation of the perfect supercell, in our DFT code (162 atoms): 145 s on 16 vCPUs (AMD EPYC).", "r²SCAN single points at the full cutoff, on the fine mesh with a search for lower electronic states, and on the coarse mesh, in our DFT code, 4 runs (162 to 163 atoms): 532 to 793 s each on 32 vCPUs (AMD EPYC).", "single points in PBEsol, RPBE, optB86b-vdW, in our DFT code, 2 runs (162 to 163 atoms): 196 to 1,776 s each on 8 vCPUs (AMD EPYC, Intel Xeon).", "relaxations of a reference crystal or molecule in each functional, in our DFT code, 8 runs (1 to 9 atoms): 5 to 43 s each on 8 vCPUs (AMD EPYC).", "a search for forms and paths with the learned potential PET-OMat-S 1.0, which only proposes structures, 2 runs (163 atoms): 989 to 1,217 s each on 8 vCPUs (AMD EPYC, Intel Xeon).", "a stretch of the search for the lowest path, which is many r²SCAN relaxations and elastic bands, in our DFT code, 2 runs (163 atoms): 1,921 to 3,214 s each on 16 vCPUs (AMD EPYC)."]}